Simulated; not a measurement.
{"formula": "Sr3Al4O9", "space_group": "P-1", "property": "effective masses", "method": {"name": "r²SCAN without spin–orbit coupling or phonons, as the bare bands' conductivity masses, averaged over each edge's carriers at 300 K", "program": "The DFT code and BoltzTraP2 26.3.1"}, "notes": ["A carrier's mass is the harmonic mean over directions.", "The distance to the next band is the least at one k-point, among the states within 0.1 eV of the edge.", "Coordinates of k are in the reciprocal axes of the conventional cell.", "The remaining notes are on the crystal's structure and ground state.", "The gap in r²SCAN is typically 20 to 30% too narrow, by our tests."], "caution": "Some of these results are doubtful; see the notes after them.", "structure": {"cell": {"a": 6.63, "b": 7.902, "c": 9.542, "alpha": 84.88, "beta": 73.11, "gamma": 73.84}, "sites": [["Sr", "2i", 0.0526, 0.0565, 0.1901], ["Sr", "2i", 0.1812, 0.5687, 0.1693], ["Sr", "2i", 0.3081, 0.2129, 0.4568], ["Al", "2i", 0.2556, 0.7387, 0.4395], ["Al", "2i", 0.3306, 0.5546, 0.7354], ["Al", "2i", 0.3986, 0.1757, 0.8008], ["Al", "2i", 0.4335, 0.8121, 0.9189], ["O", "2i", 0.0265, 0.8098, 0.3748], ["O", "2i", 0.2057, 0.7212, 0.63], ["O", "2i", 0.2137, 0.3771, 0.7786], ["O", "2i", 0.2586, 0.0195, 0.8881], ["O", "2i", 0.297, 0.6557, 0.901], ["O", "2i", 0.3024, 0.2384, 0.1959], ["O", "2i", 0.3903, 0.5237, 0.3621], ["O", "2i", 0.4152, 0.8036, 0.1063], ["O", "2i", 0.4347, 0.8819, 0.3815]], "relaxed_in": "r²SCAN", "starting_structure": "a guess, made by putting other elements into another crystal's structure, and relaxing or resizing it with learned potentials"}, "values": {"electron_mass_mₑ": 0.45, "electron_masses_by_direction_mₑ": {"at 24° from b": 0.43, "at 35° from the normal to the bc plane": 0.45, "at 35° from a": 0.47}, "electron_density_of_states_mass_mₑ": 0.44, "effective_density_of_conduction_states_at_300_K_per_cm3": 7.4e+18, "conduction_bottom_at": "Γ", "distance_to_the_next_conduction_band_eV": 1.42, "hole_mass_mₑ": 10, "hole_masses_by_direction_mₑ": {"at 29° from b": 8.3, "at 35° from the normal to the bc plane": 11, "at 39° from c": 13}, "hole_density_of_states_mass_mₑ": 11, "effective_density_of_valence_states_at_300_K_per_cm3": 8.6e+20, "valence_top_at": "near k = (0.53, 0.33, −0.15)", "distance_to_the_next_valence_band_eV": 0.0}, "ground_state": {"method": "r²SCAN", "program": "dft", "energy_above_hull_meV_per_atom": 0, "magnetic_order": "none"}, "notes_on_the_results": {"on_the_method": {"known_error": "We have no test on bands as narrow as its holes', whose masses depend strongly on the functional, and whose real carriers often hop as small polarons, while in our tests the electrons' masses of 12 semiconductors were 8% off HSE06's."}}, "run_times": {"this_property": ["r²SCAN single point with band energies, 6 runs (32 atoms, 24 k-points): from 10 s (bands at 1 k-point) to 1.7 min (bands at 320 k-points) on 16 vCPUs, summing to 5.3 min.", "BoltzTraP2, band interpolation and Boltzmann transport (32 atoms, 9 bands, 611 irreducible k-points): 8 s on 4 vCPUs (Intel Xeon).", "Together these used 85 vCPU-minutes."]}}